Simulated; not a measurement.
{"series": "Thermal ALD on ε-TaN(10-11) with (CH3)3CNH2", "what_changes": "the metal's precursor", "about": "These values are gathered from the members' own records, and the series may have further members that aren't given here. A pair of members is compared in the methods that have both. The methods disagree on it if two put it in opposite orders, each by more than any stated margin, and it's otherwise too close to tell if one is within that margin. Signs are counted likewise. A percentage is null where the mean size is within the margin. Agreement between methods doesn't show that they're right.", "quantities": [{"quantity": "the lowest temperature at which the precursor by itself goes on depositing its metal, or a carbide, nitride, oxide or phosphide of it, in K", "methods_and_checks": ["Our own mean-field simulations of thermal ALD on one face of the film, every 25 °C from 50 to 650 °C, with rate constants from plane-wave DFT: rev-vdW-DF2's structures and vibrations, and each functional's single points. Doses are 10 Pa of the precursor for 2 s and 100 Pa of each co-reactant for 10 s. optB88-vdW is close kin to rev-vdW-DF2, and RPBE has no dispersion, which can give a molecule a false barrier to landing. The model has only the film's own surface and buries free carbon only where a quantity says so, so it can miss the decomposition that ends a real window. It assumes that by-products never return, so that an uphill cycle can run, that a dose of Si or B limits itself, and that just one layer of a compound film can react in a cycle, and mixes freely. It also assumes that H and a co-reactant's own species don't crowd the precursor's, though in DFT's layers they do. Many windows rest on that, so a note gives rev-vdW-DF2's value with shared crowding where it differs. Each cycle has its own list of steps, whose choice can change a carbon-bearing precursor's growth hundreds of times, and decide whether there is any. A full layer can jam, since a step's products need their whole size in it, which can give a false lack of growth. Growth can be very sensitive to those sizes: making one residue 7% smaller cut one cycle's a hundredfold, and giving fragments that differ only in H their own sizes, in place of one, moved some onsets by over 200 K, in several functionals alike. Growth counts as the film's where it's near its composition, the precursor doesn't go on depositing with its residues, and no one foreign solid stays favoured, with over one atom a nm² of its foreign elements on the face, through all the doses (in unlimited growth, the precursor's) of the last cycle, or of most of the last ones where they swing. One usually is after some dose, so a real film may be impure. Growth doesn't count as self-limited where a longer dose of the precursor, or of a co-reactant with Al or Zn, was found to raise the deposit steeply, to several layers. All four functionals put every checked deposition from a halide, a carbonyl or RuO4 too far uphill, by about half of its enthalpy's mean size, so a lack of growth, or etching, may be false even where they agree. This model missed our pass mark against published processes (70% of each outcome right, and temperatures within 50 K, better than guessing their median and 75% in order). So did an earlier version, whose cases guided its changes. It ran at its own doses, on flat faces, and is fitted to no case, but wasn't built blind to any. Growth counted, self-limited or not, at any temperature that the paper tried, unless one foreign solid stayed favoured. The figures are rev-vdW-DF2's. Its new cases are too few for a pass. Of 6 processes that grew the metal, it grew it in 3, but all of those are just old cases with one more dose. In 6 that grew an oxide or a nitride, it grew no metal, but nothing else either. For 7 precursors, its temperatures of decomposition were a mean 219 K from the published ones (42% of the absolute temperature; +162 K with its sign), or 120 K (23%; +40 K) if their carbon can become graphite, against 85 K for guessing their median. Many of the published ones are only upper bounds, and one is disputed. On the old cases, which are no test of the changes, it grew the metal in 19 of the 24 that did (RPBE in 4, and rev-vdW-DF2 in 2 if every adsorbate crowds every other), and wrongly in 3 of the 11 that didn't. It was off by 78 K (16%; +58 K) in 18 lowest reported temperatures of growth, against 47 K for guessing, and by 267 K (50%; +255 K) in 8 of decomposition, or 126 K (24%; +37 K) with graphite, against 86 K. Temperatures outside 50 to 650 °C count as those ends, and without graphite 9 of the 15 precursors didn't decompose below 650 °C. Most of the processes that grew the metal burn the ligands of Ru, Rh or Ir, and none confirms the model's growth from a chloride, or of a silicide or an aluminide. The model also missed our pass mark on published processes for Co, Cu, Ni, Pt, W and four nitrides, with no silicide or aluminide among them. They were listed beforehand, but the model was then changed after runs on closely related cycles, and a few weren't calculated. In rev-vdW-DF2 it grew the metal in 13 of 15 that did (7 if every adsorbate crowds every other, and 4 in RPBE), though two of those were only a Cu precursor's own decomposition. The count stayed at 13 until more of nitrogen's steps were added, which made it 14, but that came after these results had been seen, so the gain is no test. It grew the metal in just 2 of 12 more that had been set aside as poorer tests. It grew a conducting nitride in 2 of 10 that did, and only from 450 °C. Of 28 that gave an oxide, another nitride or nothing, it wrongly grew the conductor in 11 (4 with that crowding), and nothing in 14. With O₂ or O₃ as the only co-reactant, all 12 processes of Co, Cu, Ni and W really gave oxides, but it gave the metal in 7. It was off by a mean 122 K (23% of the absolute temperature; +89 K with its sign) in 11 lowest reported temperatures of growth, most of all on the nitrides, against 79 K for guessing their median. In 11 temperatures of decomposition, many only bounds and none on Cu or Ni, it was off by 264 K (51%; +264 K), or 135 K (26%; +84 K) with graphite, against 66 K. Those figures count as 650 °C the 2 that didn't grow below that, and the 7 that didn't decompose (1 with graphite)."], "members": [{"member": "Ta((CH3)3CN)(N(CH3)2)3", "note": "No temperature can be given in rev-vdW-DF2, r²SCAN+rVV10, optB88-vdW and RPBE. On a nitride the model has only some of the states through which a real cycle may run, and the metal has to lose its halogens and organic ligands before it joins the film. That can decide the outcome, so a lack of growth may be false. The precursor's carbon has no sink in the model's main runs, so any that stays shuts the face, and limits the growth by assumption. A lack of deposition by the precursor alone, or a window's upper end, is therefore no sign that it's stable. In the other limit, if its carbon can also become graphite with no barrier, which may be too easy, the precursor alone first goes on depositing at 275 °C in rev-vdW-DF2. Only bare C atoms and chains become graphite, so any other fragments can jam the face, and delay that by over 100 K."}, {"member": "Ta(CH3)3Cl2", "note": "No temperature can be given in RPBE. With shared crowding, 623 K. On a nitride the model has only some of the states through which a real cycle may run, and the metal has to lose its halogens and organic ligands before it joins the film. That can decide the outcome, so a lack of growth may be false. Any metal from the precursor by itself grows at this compound face's rates, though it would soon cover the face, so such growth may be false. The precursor's carbon has no sink in the model's main runs, so any that stays shuts the face, and limits the growth by assumption. A lack of deposition by the precursor alone, or a window's upper end, is therefore no sign that it's stable. In the other limit, if its carbon can also become graphite with no barrier, which may be too easy, the precursor alone first goes on depositing at 300 °C in rev-vdW-DF2. Only bare C atoms and chains become graphite, so any other fragments can jam the face, and delay that by over 100 K.", "rev-vdW-DF2": 598.0, "r²SCAN+rVV10": 648.0, "optB88-vdW": 598.0}, {"member": "Ta(CH3O)5", "note": "With shared crowding, 648 K. On a nitride the model has only some of the states through which a real cycle may run, and the metal has to lose its halogens and organic ligands before it joins the film. That can decide the outcome, so a lack of growth may be false. Any metal from the precursor by itself grows at this compound face's rates, though it would soon cover the face, so such growth may be false. The precursor's carbon has no sink in the model's main runs, so any that stays shuts the face, and limits the growth by assumption. A lack of deposition by the precursor alone, or a window's upper end, is therefore no sign that it's stable. In the other limit, if its carbon can also become graphite with no barrier, which may be too easy, the precursor alone first goes on depositing at 250 °C in rev-vdW-DF2. Only bare C atoms and chains become graphite, so any other fragments can jam the face, and delay that by over 100 K.", "rev-vdW-DF2": 523.0, "r²SCAN+rVV10": 548.0, "optB88-vdW": 523.0, "RPBE": 523.0}, {"member": "Ta(N(CH3)2)5", "note": "No temperature can be given in rev-vdW-DF2, r²SCAN+rVV10, optB88-vdW and RPBE. On a nitride the model has only some of the states through which a real cycle may run, and the metal has to lose its halogens and organic ligands before it joins the film. That can decide the outcome, so a lack of growth may be false. The precursor's carbon has no sink in the model's main runs, so any that stays shuts the face, and limits the growth by assumption. A lack of deposition by the precursor alone, or a window's upper end, is therefore no sign that it's stable. In the other limit, if its carbon can also become graphite with no barrier, which may be too easy, the precursor alone first goes on depositing at 525 °C in rev-vdW-DF2. Only bare C atoms and chains become graphite, so any other fragments can jam the face, and delay that by over 100 K."}, {"member": "TaBr5", "note": "None up to 923 K in rev-vdW-DF2, r²SCAN+rVV10, optB88-vdW and RPBE. On a nitride the model has only some of the states through which a real cycle may run, and the metal has to lose its halogens and organic ligands before it joins the film. That can decide the outcome, so a lack of growth may be false."}, {"member": "TaCl5", "note": "None up to 923 K in rev-vdW-DF2, r²SCAN+rVV10, optB88-vdW and RPBE. On a nitride the model has only some of the states through which a real cycle may run, and the metal has to lose its halogens and organic ligands before it joins the film. That can decide the outcome, so a lack of growth may be false."}, {"member": "TaCp(CO)4", "note": "No temperature can be given in rev-vdW-DF2, r²SCAN+rVV10, optB88-vdW and RPBE. On a nitride the model has only some of the states through which a real cycle may run, and the metal has to lose its halogens and organic ligands before it joins the film. That can decide the outcome, so a lack of growth may be false. As the precursor lands, a ligand already lets go of much of its hold on the metal, so its binding includes that, and its first barriers aren't those of the whole molecule. Whether a search finds such a form is partly chance, and can make similar precursors' binding differ by over 2 eV. The precursor's carbon has no sink in the model's main runs, so any that stays shuts the face, and limits the growth by assumption. A lack of deposition by the precursor alone, or a window's upper end, is therefore no sign that it's stable. In the other limit, if its carbon can also become graphite with no barrier, which may be too easy, the precursor alone first goes on depositing at 600 °C in rev-vdW-DF2. Only bare C atoms and chains become graphite, so any other fragments can jam the face, and delay that by over 100 K."}, {"member": "TaF5", "note": "None up to 923 K in rev-vdW-DF2, r²SCAN+rVV10, optB88-vdW and RPBE. On a nitride the model has only some of the states through which a real cycle may run, and the metal has to lose its halogens and organic ligands before it joins the film. That can decide the outcome, so a lack of growth may be false."}, {"member": "TaH3Cp2", "note": "No temperature can be given in rev-vdW-DF2, r²SCAN+rVV10, optB88-vdW and RPBE. On a nitride the model has only some of the states through which a real cycle may run, and the metal has to lose its halogens and organic ligands before it joins the film. That can decide the outcome, so a lack of growth may be false. As the precursor lands, a ligand already lets go of much of its hold on the metal, so its binding includes that, and its first barriers aren't those of the whole molecule. Whether a search finds such a form is partly chance, and can make similar precursors' binding differ by over 2 eV. The precursor's carbon has no sink in the model's main runs, so any that stays shuts the face, and limits the growth by assumption. A lack of deposition by the precursor alone, or a window's upper end, is therefore no sign that it's stable. In the other limit, if its carbon can also become graphite with no barrier, which may be too easy, the precursor alone first goes on depositing at 650 °C in rev-vdW-DF2. Only bare C atoms and chains become graphite, so any other fragments can jam the face, and delay that by over 100 K."}, {"member": "TaI5", "note": "None up to 923 K in rev-vdW-DF2, r²SCAN+rVV10, optB88-vdW and RPBE. On a nitride the model has only some of the states through which a real cycle may run, and the metal has to lose its halogens and organic ligands before it joins the film. That can decide the outcome, so a lack of growth may be false. TaI4 leaves as fast as its vapour pressure in the model allows at 150 °C in rev-vdW-DF2; 200 to 225 °C in optB88-vdW. That rate is an upper bound, and the pressure can be several powers of ten off, so any etching, onset or end of growth there is unsure. In rev-vdW-DF2 TaI5's dose is over 10,000 times its vapour pressure at 50 °C, so it would probably just condense there. The model doesn't let it, so any growth there may be false."}], "agreement": {"margin": 25.0, "all methods but RPBE": {"on_each_member's_sign": {"agree": 2, "disagree": 0}, "on_each_pair's_order": {"agree": 1, "disagree": 0}}, "all methods": {"on_each_member's_sign": {"agree": 2, "disagree": 0}, "on_each_pair's_order": {"agree": 1, "disagree": 0}}, "r²SCAN+rVV10 against rev-vdW-DF2": {"on_each_member's_sign": {"agree": 2, "disagree": 0}, "on_each_pair's_order": {"agree": 1, "disagree": 0}, "mean_difference": 37.5, "mean_absolute_difference_as_percent_of_the_mean_size": 6.7, "mean_absolute_difference_in_changes_between_members_as_percent_of_their_mean_size": 33.3}, "optB88-vdW against rev-vdW-DF2": {"on_each_member's_sign": {"agree": 2, "disagree": 0}, "on_each_pair's_order": {"agree": 1, "disagree": 0}, "mean_difference": 0.0, "mean_absolute_difference_as_percent_of_the_mean_size": 0.0, "mean_absolute_difference_in_changes_between_members_as_percent_of_their_mean_size": 0.0}}}, {"quantity": "the lowest temperature at which one dose of the precursor by itself leaves a C atom a nm² in broken ligands, in K", "methods_and_checks": ["Our own mean-field simulations of thermal ALD on one face of the film, every 25 °C from 50 to 650 °C, with rate constants from plane-wave DFT: rev-vdW-DF2's structures and vibrations, and each functional's single points. Doses are 10 Pa of the precursor for 2 s and 100 Pa of each co-reactant for 10 s. optB88-vdW is close kin to rev-vdW-DF2, and RPBE has no dispersion, which can give a molecule a false barrier to landing. The model has only the film's own surface and buries free carbon only where a quantity says so, so it can miss the decomposition that ends a real window. It assumes that by-products never return, so that an uphill cycle can run, that a dose of Si or B limits itself, and that just one layer of a compound film can react in a cycle, and mixes freely. It also assumes that H and a co-reactant's own species don't crowd the precursor's, though in DFT's layers they do. Many windows rest on that, so a note gives rev-vdW-DF2's value with shared crowding where it differs. Each cycle has its own list of steps, whose choice can change a carbon-bearing precursor's growth hundreds of times, and decide whether there is any. A full layer can jam, since a step's products need their whole size in it, which can give a false lack of growth. Growth can be very sensitive to those sizes: making one residue 7% smaller cut one cycle's a hundredfold, and giving fragments that differ only in H their own sizes, in place of one, moved some onsets by over 200 K, in several functionals alike. Growth counts as the film's where it's near its composition, the precursor doesn't go on depositing with its residues, and no one foreign solid stays favoured, with over one atom a nm² of its foreign elements on the face, through all the doses (in unlimited growth, the precursor's) of the last cycle, or of most of the last ones where they swing. One usually is after some dose, so a real film may be impure. Growth doesn't count as self-limited where a longer dose of the precursor, or of a co-reactant with Al or Zn, was found to raise the deposit steeply, to several layers. All four functionals put every checked deposition from a halide, a carbonyl or RuO4 too far uphill, by about half of its enthalpy's mean size, so a lack of growth, or etching, may be false even where they agree. This model missed our pass mark against published processes (70% of each outcome right, and temperatures within 50 K, better than guessing their median and 75% in order). So did an earlier version, whose cases guided its changes. It ran at its own doses, on flat faces, and is fitted to no case, but wasn't built blind to any. Growth counted, self-limited or not, at any temperature that the paper tried, unless one foreign solid stayed favoured. The figures are rev-vdW-DF2's. Its new cases are too few for a pass. Of 6 processes that grew the metal, it grew it in 3, but all of those are just old cases with one more dose. In 6 that grew an oxide or a nitride, it grew no metal, but nothing else either. For 7 precursors, its temperatures of decomposition were a mean 219 K from the published ones (42% of the absolute temperature; +162 K with its sign), or 120 K (23%; +40 K) if their carbon can become graphite, against 85 K for guessing their median. Many of the published ones are only upper bounds, and one is disputed. On the old cases, which are no test of the changes, it grew the metal in 19 of the 24 that did (RPBE in 4, and rev-vdW-DF2 in 2 if every adsorbate crowds every other), and wrongly in 3 of the 11 that didn't. It was off by 78 K (16%; +58 K) in 18 lowest reported temperatures of growth, against 47 K for guessing, and by 267 K (50%; +255 K) in 8 of decomposition, or 126 K (24%; +37 K) with graphite, against 86 K. Temperatures outside 50 to 650 °C count as those ends, and without graphite 9 of the 15 precursors didn't decompose below 650 °C. Most of the processes that grew the metal burn the ligands of Ru, Rh or Ir, and none confirms the model's growth from a chloride, or of a silicide or an aluminide. The model also missed our pass mark on published processes for Co, Cu, Ni, Pt, W and four nitrides, with no silicide or aluminide among them. They were listed beforehand, but the model was then changed after runs on closely related cycles, and a few weren't calculated. In rev-vdW-DF2 it grew the metal in 13 of 15 that did (7 if every adsorbate crowds every other, and 4 in RPBE), though two of those were only a Cu precursor's own decomposition. The count stayed at 13 until more of nitrogen's steps were added, which made it 14, but that came after these results had been seen, so the gain is no test. It grew the metal in just 2 of 12 more that had been set aside as poorer tests. It grew a conducting nitride in 2 of 10 that did, and only from 450 °C. Of 28 that gave an oxide, another nitride or nothing, it wrongly grew the conductor in 11 (4 with that crowding), and nothing in 14. With O₂ or O₃ as the only co-reactant, all 12 processes of Co, Cu, Ni and W really gave oxides, but it gave the metal in 7. It was off by a mean 122 K (23% of the absolute temperature; +89 K with its sign) in 11 lowest reported temperatures of growth, most of all on the nitrides, against 79 K for guessing their median. In 11 temperatures of decomposition, many only bounds and none on Cu or Ni, it was off by 264 K (51%; +264 K), or 135 K (26%; +84 K) with graphite, against 66 K. Those figures count as 650 °C the 2 that didn't grow below that, and the 7 that didn't decompose (1 with graphite)."], "members": [{"member": "Ta((CH3)3CN)(N(CH3)2)3", "note": "Perhaps lower in rev-vdW-DF2, r²SCAN+rVV10 and optB88-vdW. On a nitride the model has only some of the states through which a real cycle may run, and the metal has to lose its halogens and organic ligands before it joins the film. That can decide the outcome, so a lack of growth may be false. The precursor's carbon has no sink in the model's main runs, so any that stays shuts the face, and limits the growth by assumption. A lack of deposition by the precursor alone, or a window's upper end, is therefore no sign that it's stable. In the other limit, if its carbon can also become graphite with no barrier, which may be too easy, the precursor alone first goes on depositing at 275 °C in rev-vdW-DF2. Only bare C atoms and chains become graphite, so any other fragments can jam the face, and delay that by over 100 K.", "rev-vdW-DF2": 323.0, "r²SCAN+rVV10": 323.0, "optB88-vdW": 323.0, "RPBE": 348.0}, {"member": "Ta(CH3)3Cl2", "note": "Perhaps lower in rev-vdW-DF2, r²SCAN+rVV10, optB88-vdW and RPBE. On a nitride the model has only some of the states through which a real cycle may run, and the metal has to lose its halogens and organic ligands before it joins the film. That can decide the outcome, so a lack of growth may be false. Any metal from the precursor by itself grows at this compound face's rates, though it would soon cover the face, so such growth may be false. The precursor's carbon has no sink in the model's main runs, so any that stays shuts the face, and limits the growth by assumption. A lack of deposition by the precursor alone, or a window's upper end, is therefore no sign that it's stable. In the other limit, if its carbon can also become graphite with no barrier, which may be too easy, the precursor alone first goes on depositing at 300 °C in rev-vdW-DF2. Only bare C atoms and chains become graphite, so any other fragments can jam the face, and delay that by over 100 K.", "rev-vdW-DF2": 323.0, "r²SCAN+rVV10": 323.0, "optB88-vdW": 323.0, "RPBE": 323.0}, {"member": "Ta(CH3O)5", "note": "With shared crowding, 548 K. On a nitride the model has only some of the states through which a real cycle may run, and the metal has to lose its halogens and organic ligands before it joins the film. That can decide the outcome, so a lack of growth may be false. Any metal from the precursor by itself grows at this compound face's rates, though it would soon cover the face, so such growth may be false. The precursor's carbon has no sink in the model's main runs, so any that stays shuts the face, and limits the growth by assumption. A lack of deposition by the precursor alone, or a window's upper end, is therefore no sign that it's stable. In the other limit, if its carbon can also become graphite with no barrier, which may be too easy, the precursor alone first goes on depositing at 250 °C in rev-vdW-DF2. Only bare C atoms and chains become graphite, so any other fragments can jam the face, and delay that by over 100 K.", "rev-vdW-DF2": 423.0, "r²SCAN+rVV10": 423.0, "optB88-vdW": 423.0, "RPBE": 423.0}, {"member": "Ta(N(CH3)2)5", "note": "None up to 923 K in RPBE. Perhaps lower in rev-vdW-DF2, r²SCAN+rVV10 and optB88-vdW. On a nitride the model has only some of the states through which a real cycle may run, and the metal has to lose its halogens and organic ligands before it joins the film. That can decide the outcome, so a lack of growth may be false. The precursor's carbon has no sink in the model's main runs, so any that stays shuts the face, and limits the growth by assumption. A lack of deposition by the precursor alone, or a window's upper end, is therefore no sign that it's stable. In the other limit, if its carbon can also become graphite with no barrier, which may be too easy, the precursor alone first goes on depositing at 525 °C in rev-vdW-DF2. Only bare C atoms and chains become graphite, so any other fragments can jam the face, and delay that by over 100 K.", "rev-vdW-DF2": 323.0, "r²SCAN+rVV10": 323.0, "optB88-vdW": 323.0}, {"member": "TaCp(CO)4", "note": "With shared crowding, 448 K. On a nitride the model has only some of the states through which a real cycle may run, and the metal has to lose its halogens and organic ligands before it joins the film. That can decide the outcome, so a lack of growth may be false. As the precursor lands, a ligand already lets go of much of its hold on the metal, so its binding includes that, and its first barriers aren't those of the whole molecule. Whether a search finds such a form is partly chance, and can make similar precursors' binding differ by over 2 eV. The precursor's carbon has no sink in the model's main runs, so any that stays shuts the face, and limits the growth by assumption. A lack of deposition by the precursor alone, or a window's upper end, is therefore no sign that it's stable. In the other limit, if its carbon can also become graphite with no barrier, which may be too easy, the precursor alone first goes on depositing at 600 °C in rev-vdW-DF2. Only bare C atoms and chains become graphite, so any other fragments can jam the face, and delay that by over 100 K.", "rev-vdW-DF2": 423.0, "r²SCAN+rVV10": 423.0, "optB88-vdW": 423.0, "RPBE": 473.0}, {"member": "TaH3Cp2", "note": "Perhaps lower in rev-vdW-DF2, r²SCAN+rVV10, optB88-vdW and RPBE. On a nitride the model has only some of the states through which a real cycle may run, and the metal has to lose its halogens and organic ligands before it joins the film. That can decide the outcome, so a lack of growth may be false. As the precursor lands, a ligand already lets go of much of its hold on the metal, so its binding includes that, and its first barriers aren't those of the whole molecule. Whether a search finds such a form is partly chance, and can make similar precursors' binding differ by over 2 eV. The precursor's carbon has no sink in the model's main runs, so any that stays shuts the face, and limits the growth by assumption. A lack of deposition by the precursor alone, or a window's upper end, is therefore no sign that it's stable. In the other limit, if its carbon can also become graphite with no barrier, which may be too easy, the precursor alone first goes on depositing at 650 °C in rev-vdW-DF2. Only bare C atoms and chains become graphite, so any other fragments can jam the face, and delay that by over 100 K.", "rev-vdW-DF2": 323.0, "r²SCAN+rVV10": 323.0, "optB88-vdW": 323.0, "RPBE": 323.0}], "agreement": {"margin": 25.0, "all methods but RPBE": {"on_each_member's_sign": {"agree": 6, "disagree": 0}, "on_each_pair's_order": {"agree": 8, "disagree": 0, "too_close_to_tell": 7}}, "all methods": {"on_each_member's_sign": {"agree": 6, "disagree": 0}, "on_each_pair's_order": {"agree": 8, "disagree": 0, "too_close_to_tell": 7}}, "r²SCAN+rVV10 against rev-vdW-DF2": {"on_each_member's_sign": {"agree": 6, "disagree": 0}, "on_each_pair's_order": {"agree": 8, "disagree": 0, "too_close_to_tell": 7}, "mean_difference": 0.0, "mean_absolute_difference_as_percent_of_the_mean_size": 0.0, "mean_absolute_difference_in_changes_between_members_as_percent_of_their_mean_size": 0.0}, "optB88-vdW against rev-vdW-DF2": {"on_each_member's_sign": {"agree": 6, "disagree": 0}, "on_each_pair's_order": {"agree": 8, "disagree": 0, "too_close_to_tell": 7}, "mean_difference": 0.0, "mean_absolute_difference_as_percent_of_the_mean_size": 0.0, "mean_absolute_difference_in_changes_between_members_as_percent_of_their_mean_size": 0.0}, "RPBE against rev-vdW-DF2": {"on_each_member's_sign": {"agree": 5, "disagree": 0}, "on_each_pair's_order": {"agree": 6, "disagree": 0, "too_close_to_tell": 4}, "mean_difference": 15.0, "mean_absolute_difference_as_percent_of_the_mean_size": 4.1, "mean_absolute_difference_in_changes_between_members_as_percent_of_their_mean_size": 41.7}}}, {"quantity": "the lowest temperature at which the precursor by itself goes on depositing if its carbon can also become graphite with no barrier, in K", "methods_and_checks": ["Our own mean-field simulations of thermal ALD on one face of the film, every 25 °C from 50 to 650 °C, with rate constants from plane-wave DFT: rev-vdW-DF2's structures and vibrations, and each functional's single points. Doses are 10 Pa of the precursor for 2 s and 100 Pa of each co-reactant for 10 s. optB88-vdW is close kin to rev-vdW-DF2, and RPBE has no dispersion, which can give a molecule a false barrier to landing. The model has only the film's own surface and buries free carbon only where a quantity says so, so it can miss the decomposition that ends a real window. It assumes that by-products never return, so that an uphill cycle can run, that a dose of Si or B limits itself, and that just one layer of a compound film can react in a cycle, and mixes freely. It also assumes that H and a co-reactant's own species don't crowd the precursor's, though in DFT's layers they do. Many windows rest on that, so a note gives rev-vdW-DF2's value with shared crowding where it differs. Each cycle has its own list of steps, whose choice can change a carbon-bearing precursor's growth hundreds of times, and decide whether there is any. A full layer can jam, since a step's products need their whole size in it, which can give a false lack of growth. Growth can be very sensitive to those sizes: making one residue 7% smaller cut one cycle's a hundredfold, and giving fragments that differ only in H their own sizes, in place of one, moved some onsets by over 200 K, in several functionals alike. Growth counts as the film's where it's near its composition, the precursor doesn't go on depositing with its residues, and no one foreign solid stays favoured, with over one atom a nm² of its foreign elements on the face, through all the doses (in unlimited growth, the precursor's) of the last cycle, or of most of the last ones where they swing. One usually is after some dose, so a real film may be impure. Growth doesn't count as self-limited where a longer dose of the precursor, or of a co-reactant with Al or Zn, was found to raise the deposit steeply, to several layers. All four functionals put every checked deposition from a halide, a carbonyl or RuO4 too far uphill, by about half of its enthalpy's mean size, so a lack of growth, or etching, may be false even where they agree. This model missed our pass mark against published processes (70% of each outcome right, and temperatures within 50 K, better than guessing their median and 75% in order). So did an earlier version, whose cases guided its changes. It ran at its own doses, on flat faces, and is fitted to no case, but wasn't built blind to any. Growth counted, self-limited or not, at any temperature that the paper tried, unless one foreign solid stayed favoured. The figures are rev-vdW-DF2's. Its new cases are too few for a pass. Of 6 processes that grew the metal, it grew it in 3, but all of those are just old cases with one more dose. In 6 that grew an oxide or a nitride, it grew no metal, but nothing else either. For 7 precursors, its temperatures of decomposition were a mean 219 K from the published ones (42% of the absolute temperature; +162 K with its sign), or 120 K (23%; +40 K) if their carbon can become graphite, against 85 K for guessing their median. Many of the published ones are only upper bounds, and one is disputed. On the old cases, which are no test of the changes, it grew the metal in 19 of the 24 that did (RPBE in 4, and rev-vdW-DF2 in 2 if every adsorbate crowds every other), and wrongly in 3 of the 11 that didn't. It was off by 78 K (16%; +58 K) in 18 lowest reported temperatures of growth, against 47 K for guessing, and by 267 K (50%; +255 K) in 8 of decomposition, or 126 K (24%; +37 K) with graphite, against 86 K. Temperatures outside 50 to 650 °C count as those ends, and without graphite 9 of the 15 precursors didn't decompose below 650 °C. Most of the processes that grew the metal burn the ligands of Ru, Rh or Ir, and none confirms the model's growth from a chloride, or of a silicide or an aluminide. The model also missed our pass mark on published processes for Co, Cu, Ni, Pt, W and four nitrides, with no silicide or aluminide among them. They were listed beforehand, but the model was then changed after runs on closely related cycles, and a few weren't calculated. In rev-vdW-DF2 it grew the metal in 13 of 15 that did (7 if every adsorbate crowds every other, and 4 in RPBE), though two of those were only a Cu precursor's own decomposition. The count stayed at 13 until more of nitrogen's steps were added, which made it 14, but that came after these results had been seen, so the gain is no test. It grew the metal in just 2 of 12 more that had been set aside as poorer tests. It grew a conducting nitride in 2 of 10 that did, and only from 450 °C. Of 28 that gave an oxide, another nitride or nothing, it wrongly grew the conductor in 11 (4 with that crowding), and nothing in 14. With O₂ or O₃ as the only co-reactant, all 12 processes of Co, Cu, Ni and W really gave oxides, but it gave the metal in 7. It was off by a mean 122 K (23% of the absolute temperature; +89 K with its sign) in 11 lowest reported temperatures of growth, most of all on the nitrides, against 79 K for guessing their median. In 11 temperatures of decomposition, many only bounds and none on Cu or Ni, it was off by 264 K (51%; +264 K), or 135 K (26%; +84 K) with graphite, against 66 K. Those figures count as 650 °C the 2 that didn't grow below that, and the 7 that didn't decompose (1 with graphite)."], "members": [{"member": "Ta((CH3)3CN)(N(CH3)2)3", "note": "On a nitride the model has only some of the states through which a real cycle may run, and the metal has to lose its halogens and organic ligands before it joins the film. That can decide the outcome, so a lack of growth may be false. The precursor's carbon has no sink in the model's main runs, so any that stays shuts the face, and limits the growth by assumption. A lack of deposition by the precursor alone, or a window's upper end, is therefore no sign that it's stable. In the other limit, if its carbon can also become graphite with no barrier, which may be too easy, the precursor alone first goes on depositing at 275 °C in rev-vdW-DF2. Only bare C atoms and chains become graphite, so any other fragments can jam the face, and delay that by over 100 K.", "rev-vdW-DF2": 548.0, "r²SCAN+rVV10": 598.0, "optB88-vdW": 523.0, "RPBE": 848.0}, {"member": "Ta(CH3)3Cl2", "note": "On a nitride the model has only some of the states through which a real cycle may run, and the metal has to lose its halogens and organic ligands before it joins the film. That can decide the outcome, so a lack of growth may be false. Any metal from the precursor by itself grows at this compound face's rates, though it would soon cover the face, so such growth may be false. The precursor's carbon has no sink in the model's main runs, so any that stays shuts the face, and limits the growth by assumption. A lack of deposition by the precursor alone, or a window's upper end, is therefore no sign that it's stable. In the other limit, if its carbon can also become graphite with no barrier, which may be too easy, the precursor alone first goes on depositing at 300 °C in rev-vdW-DF2. Only bare C atoms and chains become graphite, so any other fragments can jam the face, and delay that by over 100 K.", "rev-vdW-DF2": 573.0, "r²SCAN+rVV10": 623.0, "optB88-vdW": 548.0, "RPBE": 723.0}, {"member": "Ta(CH3O)5", "note": "With shared crowding, 573 K. On a nitride the model has only some of the states through which a real cycle may run, and the metal has to lose its halogens and organic ligands before it joins the film. That can decide the outcome, so a lack of growth may be false. Any metal from the precursor by itself grows at this compound face's rates, though it would soon cover the face, so such growth may be false. The precursor's carbon has no sink in the model's main runs, so any that stays shuts the face, and limits the growth by assumption. A lack of deposition by the precursor alone, or a window's upper end, is therefore no sign that it's stable. In the other limit, if its carbon can also become graphite with no barrier, which may be too easy, the precursor alone first goes on depositing at 250 °C in rev-vdW-DF2. Only bare C atoms and chains become graphite, so any other fragments can jam the face, and delay that by over 100 K.", "rev-vdW-DF2": 523.0, "r²SCAN+rVV10": 548.0, "optB88-vdW": 523.0, "RPBE": 523.0}, {"member": "Ta(N(CH3)2)5", "note": "No temperature can be given in RPBE. With shared crowding, 848 K. On a nitride the model has only some of the states through which a real cycle may run, and the metal has to lose its halogens and organic ligands before it joins the film. That can decide the outcome, so a lack of growth may be false. The precursor's carbon has no sink in the model's main runs, so any that stays shuts the face, and limits the growth by assumption. A lack of deposition by the precursor alone, or a window's upper end, is therefore no sign that it's stable. In the other limit, if its carbon can also become graphite with no barrier, which may be too easy, the precursor alone first goes on depositing at 525 °C in rev-vdW-DF2. Only bare C atoms and chains become graphite, so any other fragments can jam the face, and delay that by over 100 K.", "rev-vdW-DF2": 798.0, "r²SCAN+rVV10": 823.0, "optB88-vdW": 773.0}, {"member": "TaCp(CO)4", "note": "No temperature can be given in r²SCAN+rVV10. On a nitride the model has only some of the states through which a real cycle may run, and the metal has to lose its halogens and organic ligands before it joins the film. That can decide the outcome, so a lack of growth may be false. As the precursor lands, a ligand already lets go of much of its hold on the metal, so its binding includes that, and its first barriers aren't those of the whole molecule. Whether a search finds such a form is partly chance, and can make similar precursors' binding differ by over 2 eV. The precursor's carbon has no sink in the model's main runs, so any that stays shuts the face, and limits the growth by assumption. A lack of deposition by the precursor alone, or a window's upper end, is therefore no sign that it's stable. In the other limit, if its carbon can also become graphite with no barrier, which may be too easy, the precursor alone first goes on depositing at 600 °C in rev-vdW-DF2. Only bare C atoms and chains become graphite, so any other fragments can jam the face, and delay that by over 100 K.", "rev-vdW-DF2": 873.0, "optB88-vdW": 923.0, "RPBE": 848.0}, {"member": "TaH3Cp2", "note": "No temperature can be given in r²SCAN+rVV10 and optB88-vdW. On a nitride the model has only some of the states through which a real cycle may run, and the metal has to lose its halogens and organic ligands before it joins the film. That can decide the outcome, so a lack of growth may be false. As the precursor lands, a ligand already lets go of much of its hold on the metal, so its binding includes that, and its first barriers aren't those of the whole molecule. Whether a search finds such a form is partly chance, and can make similar precursors' binding differ by over 2 eV. The precursor's carbon has no sink in the model's main runs, so any that stays shuts the face, and limits the growth by assumption. A lack of deposition by the precursor alone, or a window's upper end, is therefore no sign that it's stable. In the other limit, if its carbon can also become graphite with no barrier, which may be too easy, the precursor alone first goes on depositing at 650 °C in rev-vdW-DF2. Only bare C atoms and chains become graphite, so any other fragments can jam the face, and delay that by over 100 K.", "rev-vdW-DF2": 923.0, "RPBE": 823.0}], "agreement": {"margin": 25.0, "all methods but RPBE": {"on_each_member's_sign": {"agree": 5, "disagree": 0}, "on_each_pair's_order": {"agree": 7, "disagree": 0, "too_close_to_tell": 3}}, "all methods": {"on_each_member's_sign": {"agree": 6, "disagree": 0}, "on_each_pair's_order": {"agree": 8, "disagree": 0, "too_close_to_tell": 6}}, "optB88-vdW against rev-vdW-DF2": {"on_each_member's_sign": {"agree": 5, "disagree": 0}, "on_each_pair's_order": {"agree": 7, "disagree": 0, "too_close_to_tell": 3}, "mean_difference": -5.0, "mean_absolute_difference_as_percent_of_the_mean_size": 3.8, "mean_absolute_difference_in_changes_between_members_as_percent_of_their_mean_size": 18.4}, "r²SCAN+rVV10 against rev-vdW-DF2": {"on_each_member's_sign": {"agree": 4, "disagree": 0}, "on_each_pair's_order": {"agree": 4, "disagree": 0, "too_close_to_tell": 2}, "mean_difference": 37.5, "mean_absolute_difference_as_percent_of_the_mean_size": 6.1, "mean_absolute_difference_in_changes_between_members_as_percent_of_their_mean_size": 11.8}, "RPBE against rev-vdW-DF2": {"on_each_member's_sign": {"agree": 5, "disagree": 0}, "on_each_pair's_order": {"agree": 5, "disagree": 0, "too_close_to_tell": 5}, "mean_difference": 65.0, "mean_absolute_difference_as_percent_of_the_mean_size": 16.7, "mean_absolute_difference_in_changes_between_members_as_percent_of_their_mean_size": 86.7}}}, {"quantity": "the width of the film's window of self-limited growth up to 400 °C, in K (25 for each temperature in it)", "methods_and_checks": ["Our own mean-field simulations of thermal ALD on one face of the film, every 25 °C from 50 to 650 °C, with rate constants from plane-wave DFT: rev-vdW-DF2's structures and vibrations, and each functional's single points. Doses are 10 Pa of the precursor for 2 s and 100 Pa of each co-reactant for 10 s. optB88-vdW is close kin to rev-vdW-DF2, and RPBE has no dispersion, which can give a molecule a false barrier to landing. The model has only the film's own surface and buries free carbon only where a quantity says so, so it can miss the decomposition that ends a real window. It assumes that by-products never return, so that an uphill cycle can run, that a dose of Si or B limits itself, and that just one layer of a compound film can react in a cycle, and mixes freely. It also assumes that H and a co-reactant's own species don't crowd the precursor's, though in DFT's layers they do. Many windows rest on that, so a note gives rev-vdW-DF2's value with shared crowding where it differs. Each cycle has its own list of steps, whose choice can change a carbon-bearing precursor's growth hundreds of times, and decide whether there is any. A full layer can jam, since a step's products need their whole size in it, which can give a false lack of growth. Growth can be very sensitive to those sizes: making one residue 7% smaller cut one cycle's a hundredfold, and giving fragments that differ only in H their own sizes, in place of one, moved some onsets by over 200 K, in several functionals alike. Growth counts as the film's where it's near its composition, the precursor doesn't go on depositing with its residues, and no one foreign solid stays favoured, with over one atom a nm² of its foreign elements on the face, through all the doses (in unlimited growth, the precursor's) of the last cycle, or of most of the last ones where they swing. One usually is after some dose, so a real film may be impure. Growth doesn't count as self-limited where a longer dose of the precursor, or of a co-reactant with Al or Zn, was found to raise the deposit steeply, to several layers. All four functionals put every checked deposition from a halide, a carbonyl or RuO4 too far uphill, by about half of its enthalpy's mean size, so a lack of growth, or etching, may be false even where they agree. This model missed our pass mark against published processes (70% of each outcome right, and temperatures within 50 K, better than guessing their median and 75% in order). So did an earlier version, whose cases guided its changes. It ran at its own doses, on flat faces, and is fitted to no case, but wasn't built blind to any. Growth counted, self-limited or not, at any temperature that the paper tried, unless one foreign solid stayed favoured. The figures are rev-vdW-DF2's. Its new cases are too few for a pass. Of 6 processes that grew the metal, it grew it in 3, but all of those are just old cases with one more dose. In 6 that grew an oxide or a nitride, it grew no metal, but nothing else either. For 7 precursors, its temperatures of decomposition were a mean 219 K from the published ones (42% of the absolute temperature; +162 K with its sign), or 120 K (23%; +40 K) if their carbon can become graphite, against 85 K for guessing their median. Many of the published ones are only upper bounds, and one is disputed. On the old cases, which are no test of the changes, it grew the metal in 19 of the 24 that did (RPBE in 4, and rev-vdW-DF2 in 2 if every adsorbate crowds every other), and wrongly in 3 of the 11 that didn't. It was off by 78 K (16%; +58 K) in 18 lowest reported temperatures of growth, against 47 K for guessing, and by 267 K (50%; +255 K) in 8 of decomposition, or 126 K (24%; +37 K) with graphite, against 86 K. Temperatures outside 50 to 650 °C count as those ends, and without graphite 9 of the 15 precursors didn't decompose below 650 °C. Most of the processes that grew the metal burn the ligands of Ru, Rh or Ir, and none confirms the model's growth from a chloride, or of a silicide or an aluminide. The model also missed our pass mark on published processes for Co, Cu, Ni, Pt, W and four nitrides, with no silicide or aluminide among them. They were listed beforehand, but the model was then changed after runs on closely related cycles, and a few weren't calculated. In rev-vdW-DF2 it grew the metal in 13 of 15 that did (7 if every adsorbate crowds every other, and 4 in RPBE), though two of those were only a Cu precursor's own decomposition. The count stayed at 13 until more of nitrogen's steps were added, which made it 14, but that came after these results had been seen, so the gain is no test. It grew the metal in just 2 of 12 more that had been set aside as poorer tests. It grew a conducting nitride in 2 of 10 that did, and only from 450 °C. Of 28 that gave an oxide, another nitride or nothing, it wrongly grew the conductor in 11 (4 with that crowding), and nothing in 14. With O₂ or O₃ as the only co-reactant, all 12 processes of Co, Cu, Ni and W really gave oxides, but it gave the metal in 7. It was off by a mean 122 K (23% of the absolute temperature; +89 K with its sign) in 11 lowest reported temperatures of growth, most of all on the nitrides, against 79 K for guessing their median. In 11 temperatures of decomposition, many only bounds and none on Cu or Ni, it was off by 264 K (51%; +264 K), or 135 K (26%; +84 K) with graphite, against 66 K. Those figures count as 650 °C the 2 that didn't grow below that, and the 7 that didn't decompose (1 with graphite)."], "members": [{"member": "Ta((CH3)3CN)(N(CH3)2)3", "note": "On a nitride the model has only some of the states through which a real cycle may run, and the metal has to lose its halogens and organic ligands before it joins the film. That can decide the outcome, so a lack of growth may be false. The precursor's carbon has no sink in the model's main runs, so any that stays shuts the face, and limits the growth by assumption. A lack of deposition by the precursor alone, or a window's upper end, is therefore no sign that it's stable. In the other limit, if its carbon can also become graphite with no barrier, which may be too easy, the precursor alone first goes on depositing at 275 °C in rev-vdW-DF2. Only bare C atoms and chains become graphite, so any other fragments can jam the face, and delay that by over 100 K.", "rev-vdW-DF2": 0.0, "r²SCAN+rVV10": 0.0, "optB88-vdW": 0.0, "RPBE": 0.0}, {"member": "Ta(CH3)3Cl2", "note": "On a nitride the model has only some of the states through which a real cycle may run, and the metal has to lose its halogens and organic ligands before it joins the film. That can decide the outcome, so a lack of growth may be false. Any metal from the precursor by itself grows at this compound face's rates, though it would soon cover the face, so such growth may be false. The precursor's carbon has no sink in the model's main runs, so any that stays shuts the face, and limits the growth by assumption. A lack of deposition by the precursor alone, or a window's upper end, is therefore no sign that it's stable. In the other limit, if its carbon can also become graphite with no barrier, which may be too easy, the precursor alone first goes on depositing at 300 °C in rev-vdW-DF2. Only bare C atoms and chains become graphite, so any other fragments can jam the face, and delay that by over 100 K.", "rev-vdW-DF2": 0.0, "r²SCAN+rVV10": 0.0, "optB88-vdW": 0.0, "RPBE": 0.0}, {"member": "Ta(CH3O)5", "note": "On a nitride the model has only some of the states through which a real cycle may run, and the metal has to lose its halogens and organic ligands before it joins the film. That can decide the outcome, so a lack of growth may be false. Any metal from the precursor by itself grows at this compound face's rates, though it would soon cover the face, so such growth may be false. The precursor's carbon has no sink in the model's main runs, so any that stays shuts the face, and limits the growth by assumption. A lack of deposition by the precursor alone, or a window's upper end, is therefore no sign that it's stable. In the other limit, if its carbon can also become graphite with no barrier, which may be too easy, the precursor alone first goes on depositing at 250 °C in rev-vdW-DF2. Only bare C atoms and chains become graphite, so any other fragments can jam the face, and delay that by over 100 K.", "rev-vdW-DF2": 0.0, "r²SCAN+rVV10": 0.0, "optB88-vdW": 0.0, "RPBE": 0.0}, {"member": "Ta(N(CH3)2)5", "note": "On a nitride the model has only some of the states through which a real cycle may run, and the metal has to lose its halogens and organic ligands before it joins the film. That can decide the outcome, so a lack of growth may be false. The precursor's carbon has no sink in the model's main runs, so any that stays shuts the face, and limits the growth by assumption. A lack of deposition by the precursor alone, or a window's upper end, is therefore no sign that it's stable. In the other limit, if its carbon can also become graphite with no barrier, which may be too easy, the precursor alone first goes on depositing at 525 °C in rev-vdW-DF2. Only bare C atoms and chains become graphite, so any other fragments can jam the face, and delay that by over 100 K.", "rev-vdW-DF2": 0.0, "r²SCAN+rVV10": 0.0, "optB88-vdW": 0.0, "RPBE": 0.0}, {"member": "TaBr5", "note": "On a nitride the model has only some of the states through which a real cycle may run, and the metal has to lose its halogens and organic ligands before it joins the film. That can decide the outcome, so a lack of growth may be false. Up to 400 °C the film is etched as TaBr4 in only some functionals (400 °C in rev-vdW-DF2), so that may be their error.", "rev-vdW-DF2": 0.0, "r²SCAN+rVV10": 0.0, "optB88-vdW": 0.0, "RPBE": 0.0}, {"member": "TaCl5", "note": "On a nitride the model has only some of the states through which a real cycle may run, and the metal has to lose its halogens and organic ligands before it joins the film. That can decide the outcome, so a lack of growth may be false. Up to 400 °C the film is etched as TaCl4 in only some functionals (375 to 400 °C in RPBE), so that may be their error.", "rev-vdW-DF2": 0.0, "r²SCAN+rVV10": 0.0, "optB88-vdW": 0.0, "RPBE": 0.0}, {"member": "TaCp(CO)4", "note": "On a nitride the model has only some of the states through which a real cycle may run, and the metal has to lose its halogens and organic ligands before it joins the film. That can decide the outcome, so a lack of growth may be false. As the precursor lands, a ligand already lets go of much of its hold on the metal, so its binding includes that, and its first barriers aren't those of the whole molecule. Whether a search finds such a form is partly chance, and can make similar precursors' binding differ by over 2 eV. The precursor's carbon has no sink in the model's main runs, so any that stays shuts the face, and limits the growth by assumption. A lack of deposition by the precursor alone, or a window's upper end, is therefore no sign that it's stable. In the other limit, if its carbon can also become graphite with no barrier, which may be too easy, the precursor alone first goes on depositing at 600 °C in rev-vdW-DF2. Only bare C atoms and chains become graphite, so any other fragments can jam the face, and delay that by over 100 K.", "rev-vdW-DF2": 0.0, "r²SCAN+rVV10": 0.0, "optB88-vdW": 0.0, "RPBE": 0.0}, {"member": "TaF5", "note": "On a nitride the model has only some of the states through which a real cycle may run, and the metal has to lose its halogens and organic ligands before it joins the film. That can decide the outcome, so a lack of growth may be false.", "rev-vdW-DF2": 0.0, "r²SCAN+rVV10": 0.0, "optB88-vdW": 0.0, "RPBE": 0.0}, {"member": "TaH3Cp2", "note": "On a nitride the model has only some of the states through which a real cycle may run, and the metal has to lose its halogens and organic ligands before it joins the film. That can decide the outcome, so a lack of growth may be false. As the precursor lands, a ligand already lets go of much of its hold on the metal, so its binding includes that, and its first barriers aren't those of the whole molecule. Whether a search finds such a form is partly chance, and can make similar precursors' binding differ by over 2 eV. The precursor's carbon has no sink in the model's main runs, so any that stays shuts the face, and limits the growth by assumption. A lack of deposition by the precursor alone, or a window's upper end, is therefore no sign that it's stable. In the other limit, if its carbon can also become graphite with no barrier, which may be too easy, the precursor alone first goes on depositing at 650 °C in rev-vdW-DF2. Only bare C atoms and chains become graphite, so any other fragments can jam the face, and delay that by over 100 K.", "rev-vdW-DF2": 0.0, "r²SCAN+rVV10": 0.0, "optB88-vdW": 0.0, "RPBE": 0.0}, {"member": "TaI5", "note": "On a nitride the model has only some of the states through which a real cycle may run, and the metal has to lose its halogens and organic ligands before it joins the film. That can decide the outcome, so a lack of growth may be false. TaI4 leaves as fast as its vapour pressure in the model allows at 150 °C in rev-vdW-DF2; 200 to 225 °C in optB88-vdW. That rate is an upper bound, and the pressure can be several powers of ten off, so any etching, onset or end of growth there is unsure. In rev-vdW-DF2 TaI5's dose is over 10,000 times its vapour pressure at 50 °C, so it would probably just condense there. The model doesn't let it, so any growth there may be false.", "rev-vdW-DF2": 0.0, "r²SCAN+rVV10": 0.0, "optB88-vdW": 0.0, "RPBE": 0.0}], "agreement": {"margin": 25.0, "all methods but RPBE": {"on_each_member's_sign": {"agree": 0, "disagree": 0, "too_close_to_tell": 10}, "on_each_pair's_order": {"agree": 0, "disagree": 0, "too_close_to_tell": 45}}, "all methods": {"on_each_member's_sign": {"agree": 0, "disagree": 0, "too_close_to_tell": 10}, "on_each_pair's_order": {"agree": 0, "disagree": 0, "too_close_to_tell": 45}}, "r²SCAN+rVV10 against rev-vdW-DF2": {"on_each_member's_sign": {"agree": 0, "disagree": 0, "too_close_to_tell": 10}, "on_each_pair's_order": {"agree": 0, "disagree": 0, "too_close_to_tell": 45}, "mean_difference": 0.0, "mean_absolute_difference_as_percent_of_the_mean_size": null, "mean_absolute_difference_in_changes_between_members_as_percent_of_their_mean_size": null}, "optB88-vdW against rev-vdW-DF2": {"on_each_member's_sign": {"agree": 0, "disagree": 0, "too_close_to_tell": 10}, "on_each_pair's_order": {"agree": 0, "disagree": 0, "too_close_to_tell": 45}, "mean_difference": 0.0, "mean_absolute_difference_as_percent_of_the_mean_size": null, "mean_absolute_difference_in_changes_between_members_as_percent_of_their_mean_size": null}, "RPBE against rev-vdW-DF2": {"on_each_member's_sign": {"agree": 0, "disagree": 0, "too_close_to_tell": 10}, "on_each_pair's_order": {"agree": 0, "disagree": 0, "too_close_to_tell": 45}, "mean_difference": 0.0, "mean_absolute_difference_as_percent_of_the_mean_size": null, "mean_absolute_difference_in_changes_between_members_as_percent_of_their_mean_size": null}}}]}